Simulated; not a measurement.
{"series": "Thermal ALD from MoO2I2 and NH3", "what_changes": "the film or its face", "about": "These values are gathered from the members' own records, and the series may have further members that aren't given here. A pair of members is compared in the methods that have both. The methods disagree on it if two put it in opposite orders, each by more than any stated margin, and it's otherwise too close to tell if one is within that margin. Signs are counted likewise. A percentage is null where the mean size is within the margin. Agreement between methods doesn't show that they're right.", "quantities": [{"quantity": "the lowest temperature at which the precursor by itself goes on depositing its metal, or a carbide, nitride, oxide or phosphide of it, in K", "methods_and_checks": ["Our own mean-field simulations of thermal ALD on one face of the film, every 25 °C from 50 to 650 °C, with rate constants from plane-wave DFT: rev-vdW-DF2's structures and vibrations, and each functional's single points. Doses are 10 Pa of the precursor for 2 s and 100 Pa of each co-reactant for 10 s. optB88-vdW is close kin to rev-vdW-DF2, and RPBE has no dispersion, which can give a molecule a false barrier to landing. The model has only the film's own surface and buries free carbon only where a quantity says so, so it can miss the decomposition that ends a real window. It assumes that by-products never return, so that an uphill cycle can run, that a dose of Si or B limits itself, and that just one layer of a compound film can react in a cycle, and mixes freely. It also assumes that H and a co-reactant's own species don't crowd the precursor's, though in DFT's layers they do. Many windows rest on that, so a note gives rev-vdW-DF2's value with shared crowding where it differs. Each cycle has its own list of steps, whose choice can change a carbon-bearing precursor's growth hundreds of times, and decide whether there is any. A full layer can jam, since a step's products need their whole size in it, which can give a false lack of growth. Growth can be very sensitive to those sizes: making one residue 7% smaller cut one cycle's a hundredfold, and giving fragments that differ only in H their own sizes, in place of one, moved some onsets by over 200 K, in several functionals alike. Growth counts as the film's where it's near its composition, the precursor doesn't go on depositing with its residues, and no one foreign solid stays favoured, with over one atom a nm² of its foreign elements on the face, through all the doses (in unlimited growth, the precursor's) of the last cycle, or of most of the last ones where they swing. One usually is after some dose, so a real film may be impure. Growth doesn't count as self-limited where a longer dose of the precursor, or of a co-reactant with Al or Zn, was found to raise the deposit steeply, to several layers. All four functionals put every checked deposition from a halide, a carbonyl or RuO4 too far uphill, by about half of its enthalpy's mean size, so a lack of growth, or etching, may be false even where they agree. This model missed our pass mark against published processes (70% of each outcome right, and temperatures within 50 K, better than guessing their median and 75% in order). So did an earlier version, whose cases guided its changes. It ran at its own doses, on flat faces, and is fitted to no case, but wasn't built blind to any. Growth counted, self-limited or not, at any temperature that the paper tried, unless one foreign solid stayed favoured. The figures are rev-vdW-DF2's. Its new cases are too few for a pass. Of 6 processes that grew the metal, it grew it in 3, but all of those are just old cases with one more dose. In 6 that grew an oxide or a nitride, it grew no metal, but nothing else either. For 7 precursors, its temperatures of decomposition were a mean 219 K from the published ones (42% of the absolute temperature; +162 K with its sign), or 120 K (23%; +40 K) if their carbon can become graphite, against 85 K for guessing their median. Many of the published ones are only upper bounds, and one is disputed. On the old cases, which are no test of the changes, it grew the metal in 19 of the 24 that did (RPBE in 4, and rev-vdW-DF2 in 2 if every adsorbate crowds every other), and wrongly in 3 of the 11 that didn't. It was off by 78 K (16%; +58 K) in 18 lowest reported temperatures of growth, against 47 K for guessing, and by 267 K (50%; +255 K) in 8 of decomposition, or 126 K (24%; +37 K) with graphite, against 86 K. Temperatures outside 50 to 650 °C count as those ends, and without graphite 9 of the 15 precursors didn't decompose below 650 °C. Most of the processes that grew the metal burn the ligands of Ru, Rh or Ir, and none confirms the model's growth from a chloride, or of a silicide or an aluminide. The model also missed our pass mark on published processes for Co, Cu, Ni, Pt, W and four nitrides, with no silicide or aluminide among them. They were listed beforehand, but the model was then changed after runs on closely related cycles, and a few weren't calculated. In rev-vdW-DF2 it grew the metal in 13 of 15 that did (7 if every adsorbate crowds every other, and 4 in RPBE), though two of those were only a Cu precursor's own decomposition. The count stayed at 13 until more of nitrogen's steps were added, which made it 14, but that came after these results had been seen, so the gain is no test. It grew the metal in just 2 of 12 more that had been set aside as poorer tests. It grew a conducting nitride in 2 of 10 that did, and only from 450 °C. Of 28 that gave an oxide, another nitride or nothing, it wrongly grew the conductor in 11 (4 with that crowding), and nothing in 14. With O₂ or O₃ as the only co-reactant, all 12 processes of Co, Cu, Ni and W really gave oxides, but it gave the metal in 7. It was off by a mean 122 K (23% of the absolute temperature; +89 K with its sign) in 11 lowest reported temperatures of growth, most of all on the nitrides, against 79 K for guessing their median. In 11 temperatures of decomposition, many only bounds and none on Cu or Ni, it was off by 264 K (51%; +264 K), or 135 K (26%; +84 K) with graphite, against 66 K. Those figures count as 650 °C the 2 that didn't grow below that, and the 7 that didn't decompose (1 with graphite)."], "members": [{"member": "Mo(110)", "note": "None up to 923 K in rev-vdW-DF2, r²SCAN+rVV10, optB88-vdW and RPBE. In rev-vdW-DF2 MoO2I2's dose is over 10,000 times its vapour pressure at 50 to 75 °C, so it would probably just condense there. The model doesn't let it, so any growth there may be false. Near or below the simulated amounts of O*, DFT's layers rebuild the face or react, so their saturation is unsure, and a real face may go on reacting."}, {"member": "Mo(111)", "note": "None up to 923 K in RPBE. MoO2I or MoO3 leaves as fast as its vapour pressure in the model allows at 550 and 650 °C in rev-vdW-DF2; 550 to 650 °C in optB88-vdW. That rate is an upper bound, and the pressure can be several powers of ten off, so any etching, onset or end of growth there is unsure. In rev-vdW-DF2 MoO2I2's dose is over 10,000 times its vapour pressure at 50 to 75 °C, so it would probably just condense there. The model doesn't let it, so any growth there may be false. In rev-vdW-DF2 at 225 to 650 °C the cycles leave over 1.5 units of adsorbed oxide on each nm². Its crowding is from DFT's layers, which from 5 or 6 units a nm² are two storeys of linked oxide, so a real face may go on oxidising. Those curves are unsure among O*, and any oxyhalides keep their footprints. ", "rev-vdW-DF2": 523.0, "r²SCAN+rVV10": 573.0, "optB88-vdW": 498.0}, {"member": "Mo(321)", "note": "None up to 923 K in r²SCAN+rVV10 and RPBE. In RPBE it may lie at a temperature above 673 K whose equations couldn't be integrated. In the model all sites are alike, and each fragment and top has the best place that was found, so on this face every site can act as the step's edge, and the terraces have no paths of their own. MoO3 leaves as fast as its vapour pressure in the model allows at 650 °C in rev-vdW-DF2. That rate is an upper bound, and the pressure can be several powers of ten off, so any etching, onset or end of growth there is unsure. In rev-vdW-DF2 MoO2I2's dose is over 10,000 times its vapour pressure at 50 to 75 °C, so it would probably just condense there. The model doesn't let it, so any growth there may be false. Near or below the simulated amounts of O*, DFT's layers rebuild the face or react, so their saturation is unsure, and a real face may go on reacting.", "rev-vdW-DF2": 523.0, "optB88-vdW": 523.0}], "agreement": {"margin": 25.0, "all methods": {"on_each_member's_sign": {"agree": 2, "disagree": 0}, "on_each_pair's_order": {"agree": 0, "disagree": 0, "too_close_to_tell": 1}}, "optB88-vdW against rev-vdW-DF2": {"on_each_member's_sign": {"agree": 2, "disagree": 0}, "on_each_pair's_order": {"agree": 0, "disagree": 0, "too_close_to_tell": 1}, "mean_difference": -12.5, "mean_absolute_difference_as_percent_of_the_mean_size": 2.4, "mean_absolute_difference_in_changes_between_members_as_percent_of_their_mean_size": null}}}, {"quantity": "the width of the film's window of self-limited growth up to 400 °C, in K (25 for each temperature in it)", "methods_and_checks": ["Our own mean-field simulations of thermal ALD on one face of the film, every 25 °C from 50 to 650 °C, with rate constants from plane-wave DFT: rev-vdW-DF2's structures and vibrations, and each functional's single points. Doses are 10 Pa of the precursor for 2 s and 100 Pa of each co-reactant for 10 s. optB88-vdW is close kin to rev-vdW-DF2, and RPBE has no dispersion, which can give a molecule a false barrier to landing. The model has only the film's own surface and buries free carbon only where a quantity says so, so it can miss the decomposition that ends a real window. It assumes that by-products never return, so that an uphill cycle can run, that a dose of Si or B limits itself, and that just one layer of a compound film can react in a cycle, and mixes freely. It also assumes that H and a co-reactant's own species don't crowd the precursor's, though in DFT's layers they do. Many windows rest on that, so a note gives rev-vdW-DF2's value with shared crowding where it differs. Each cycle has its own list of steps, whose choice can change a carbon-bearing precursor's growth hundreds of times, and decide whether there is any. A full layer can jam, since a step's products need their whole size in it, which can give a false lack of growth. Growth can be very sensitive to those sizes: making one residue 7% smaller cut one cycle's a hundredfold, and giving fragments that differ only in H their own sizes, in place of one, moved some onsets by over 200 K, in several functionals alike. Growth counts as the film's where it's near its composition, the precursor doesn't go on depositing with its residues, and no one foreign solid stays favoured, with over one atom a nm² of its foreign elements on the face, through all the doses (in unlimited growth, the precursor's) of the last cycle, or of most of the last ones where they swing. One usually is after some dose, so a real film may be impure. Growth doesn't count as self-limited where a longer dose of the precursor, or of a co-reactant with Al or Zn, was found to raise the deposit steeply, to several layers. All four functionals put every checked deposition from a halide, a carbonyl or RuO4 too far uphill, by about half of its enthalpy's mean size, so a lack of growth, or etching, may be false even where they agree. This model missed our pass mark against published processes (70% of each outcome right, and temperatures within 50 K, better than guessing their median and 75% in order). So did an earlier version, whose cases guided its changes. It ran at its own doses, on flat faces, and is fitted to no case, but wasn't built blind to any. Growth counted, self-limited or not, at any temperature that the paper tried, unless one foreign solid stayed favoured. The figures are rev-vdW-DF2's. Its new cases are too few for a pass. Of 6 processes that grew the metal, it grew it in 3, but all of those are just old cases with one more dose. In 6 that grew an oxide or a nitride, it grew no metal, but nothing else either. For 7 precursors, its temperatures of decomposition were a mean 219 K from the published ones (42% of the absolute temperature; +162 K with its sign), or 120 K (23%; +40 K) if their carbon can become graphite, against 85 K for guessing their median. Many of the published ones are only upper bounds, and one is disputed. On the old cases, which are no test of the changes, it grew the metal in 19 of the 24 that did (RPBE in 4, and rev-vdW-DF2 in 2 if every adsorbate crowds every other), and wrongly in 3 of the 11 that didn't. It was off by 78 K (16%; +58 K) in 18 lowest reported temperatures of growth, against 47 K for guessing, and by 267 K (50%; +255 K) in 8 of decomposition, or 126 K (24%; +37 K) with graphite, against 86 K. Temperatures outside 50 to 650 °C count as those ends, and without graphite 9 of the 15 precursors didn't decompose below 650 °C. Most of the processes that grew the metal burn the ligands of Ru, Rh or Ir, and none confirms the model's growth from a chloride, or of a silicide or an aluminide. The model also missed our pass mark on published processes for Co, Cu, Ni, Pt, W and four nitrides, with no silicide or aluminide among them. They were listed beforehand, but the model was then changed after runs on closely related cycles, and a few weren't calculated. In rev-vdW-DF2 it grew the metal in 13 of 15 that did (7 if every adsorbate crowds every other, and 4 in RPBE), though two of those were only a Cu precursor's own decomposition. The count stayed at 13 until more of nitrogen's steps were added, which made it 14, but that came after these results had been seen, so the gain is no test. It grew the metal in just 2 of 12 more that had been set aside as poorer tests. It grew a conducting nitride in 2 of 10 that did, and only from 450 °C. Of 28 that gave an oxide, another nitride or nothing, it wrongly grew the conductor in 11 (4 with that crowding), and nothing in 14. With O₂ or O₃ as the only co-reactant, all 12 processes of Co, Cu, Ni and W really gave oxides, but it gave the metal in 7. It was off by a mean 122 K (23% of the absolute temperature; +89 K with its sign) in 11 lowest reported temperatures of growth, most of all on the nitrides, against 79 K for guessing their median. In 11 temperatures of decomposition, many only bounds and none on Cu or Ni, it was off by 264 K (51%; +264 K), or 135 K (26%; +84 K) with graphite, against 66 K. Those figures count as 650 °C the 2 that didn't grow below that, and the 7 that didn't decompose (1 with graphite)."], "members": [{"member": "Mo(110)", "note": "In rev-vdW-DF2 MoO2I2's dose is over 10,000 times its vapour pressure at 50 to 75 °C, so it would probably just condense there. The model doesn't let it, so any growth there may be false. Near or below the simulated amounts of O*, DFT's layers rebuild the face or react, so their saturation is unsure, and a real face may go on reacting.", "rev-vdW-DF2": 0.0, "r²SCAN+rVV10": 0.0, "optB88-vdW": 0.0, "RPBE": 0.0}, {"member": "Mo(111)", "note": "MoO2I or MoO3 leaves as fast as its vapour pressure in the model allows at 500 to 550 and 650 °C in rev-vdW-DF2; 550 °C in r²SCAN+rVV10; 525 to 650 °C in optB88-vdW. That rate is an upper bound, and the pressure can be several powers of ten off, so any etching, onset or end of growth there is unsure. In rev-vdW-DF2 MoO2I2's dose is over 10,000 times its vapour pressure at 50 to 75 °C, so it would probably just condense there. The model doesn't let it, so any growth there may be false. In rev-vdW-DF2 at 225 to 650 °C the cycles leave over 1.5 units of adsorbed oxide on each nm². Its crowding is from DFT's layers, which from 5 or 6 units a nm² are two storeys of linked oxide, so a real face may go on oxidising. Those curves are unsure among O*, and any oxyhalides keep their footprints. Near or below the simulated amounts of N*, DFT's layers rebuild the face or react, so their saturation is unsure, and a real face may go on reacting.", "rev-vdW-DF2": 0.0, "r²SCAN+rVV10": 0.0, "optB88-vdW": 0.0, "RPBE": 0.0}, {"member": "Mo(321)", "note": "In the model all sites are alike, and each fragment and top has the best place that was found, so on this face every site can act as the step's edge, and the terraces have no paths of their own. MoO3 leaves as fast as its vapour pressure in the model allows at 650 °C in rev-vdW-DF2. That rate is an upper bound, and the pressure can be several powers of ten off, so any etching, onset or end of growth there is unsure. In rev-vdW-DF2 MoO2I2's dose is over 10,000 times its vapour pressure at 50 to 75 °C, so it would probably just condense there. The model doesn't let it, so any growth there may be false. Near or below the simulated amounts of N* and O*, DFT's layers rebuild the face or react, so their saturation is unsure, and a real face may go on reacting.", "rev-vdW-DF2": 0.0, "r²SCAN+rVV10": 0.0, "optB88-vdW": 0.0, "RPBE": 0.0}], "agreement": {"margin": 25.0, "all methods but RPBE": {"on_each_member's_sign": {"agree": 0, "disagree": 0, "too_close_to_tell": 3}, "on_each_pair's_order": {"agree": 0, "disagree": 0, "too_close_to_tell": 3}}, "all methods": {"on_each_member's_sign": {"agree": 0, "disagree": 0, "too_close_to_tell": 3}, "on_each_pair's_order": {"agree": 0, "disagree": 0, "too_close_to_tell": 3}}, "r²SCAN+rVV10 against rev-vdW-DF2": {"on_each_member's_sign": {"agree": 0, "disagree": 0, "too_close_to_tell": 3}, "on_each_pair's_order": {"agree": 0, "disagree": 0, "too_close_to_tell": 3}, "mean_difference": 0.0, "mean_absolute_difference_as_percent_of_the_mean_size": null, "mean_absolute_difference_in_changes_between_members_as_percent_of_their_mean_size": null}, "optB88-vdW against rev-vdW-DF2": {"on_each_member's_sign": {"agree": 0, "disagree": 0, "too_close_to_tell": 3}, "on_each_pair's_order": {"agree": 0, "disagree": 0, "too_close_to_tell": 3}, "mean_difference": 0.0, "mean_absolute_difference_as_percent_of_the_mean_size": null, "mean_absolute_difference_in_changes_between_members_as_percent_of_their_mean_size": null}, "RPBE against rev-vdW-DF2": {"on_each_member's_sign": {"agree": 0, "disagree": 0, "too_close_to_tell": 3}, "on_each_pair's_order": {"agree": 0, "disagree": 0, "too_close_to_tell": 3}, "mean_difference": 0.0, "mean_absolute_difference_as_percent_of_the_mean_size": null, "mean_absolute_difference_in_changes_between_members_as_percent_of_their_mean_size": null}}}]}